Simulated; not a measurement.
{"series": "Ordered monolayers: R–OH → RO* + H*; bare monoclinic ZrO₂(-111); 4.51 molecules per nm²", "what_changes": "the tail", "about": "These values are gathered from the members' own records, and the series may have further members that aren't given here. A pair of members is compared in the methods that have both. The methods disagree on it if two put it in opposite orders, each by more than any stated margin, and it's otherwise too close to tell if one is within that margin. Signs are counted likewise. A percentage is null where the mean size is within the margin. Agreement between methods doesn't show that they're right.", "quantities": [{"quantity": "the energy of the equation, per molecule, in eV", "methods_and_checks": ["Plane-wave PAW DFT in VASP 6.6.1, at 0 K with no vibrations. rev-vdW-DF2 relaxed the structures, and r²SCAN+rVV10, optB88-vdW and BEEF-vdW are single points on those. These calculations missed our marks against measured monolayers, as their changes of work function are off by 69 to 87%, mostly too negative, and their energies are unchecked. A second, harder search of 55 random layers found a packing over 0.1 eV lower for 3 of them, by up to 0.3 eV (16%). It moved their changes of work function, which depend strongly on the packing, by about 0.14 eV (12%) on average, and by up to 1.6 eV."], "members": [{"member": "R = butyl", "note": "Protons moved as it relaxed. In each cell the molecules have given 1 to the face, where by the equation they give 2. The values are of the relaxed structure.", "rev-vdW-DF2": -1.53, "r²SCAN+rVV10": -1.67, "optB88-vdW": -1.7, "BEEF-vdW": -1.14}, {"member": "R = phenyl", "rev-vdW-DF2": -1.51, "r²SCAN+rVV10": -1.7, "optB88-vdW": -1.71, "BEEF-vdW": -1.11}, {"member": "R = octyl", "note": "Protons moved as it relaxed. In each cell the molecules have given 1 to the face, where by the equation they give 2. The values are of the relaxed structure.", "rev-vdW-DF2": -1.81, "r²SCAN+rVV10": -1.97, "optB88-vdW": -2.14, "BEEF-vdW": -1.26}, {"member": "R = dodecyl", "note": "Protons moved as it relaxed. In each cell the molecules have given 1 to the face, where by the equation they give 2. The values are of the relaxed structure.", "rev-vdW-DF2": -2.19, "r²SCAN+rVV10": -2.36, "optB88-vdW": -2.67, "BEEF-vdW": -1.51}, {"member": "R = octadecyl", "note": "Protons moved as it relaxed. In each cell the molecules have given 1 to the face, where by the equation they give 2. The values are of the relaxed structure.", "rev-vdW-DF2": -2.69, "r²SCAN+rVV10": -2.88, "optB88-vdW": -3.38, "BEEF-vdW": -1.79}], "agreement": {"margin": 0.1, "all methods": {"on_each_member's_sign": {"agree": 5, "disagree": 0}, "on_each_pair's_order": {"agree": 9, "disagree": 0, "too_close_to_tell": 1}}, "r²SCAN+rVV10 against rev-vdW-DF2": {"on_each_member's_sign": {"agree": 5, "disagree": 0}, "on_each_pair's_order": {"agree": 9, "disagree": 0, "too_close_to_tell": 1}, "mean_difference": -0.17, "mean_absolute_difference_as_percent_of_the_mean_size": 8.7, "mean_absolute_difference_in_changes_between_members_as_percent_of_their_mean_size": 4.3}, "optB88-vdW against rev-vdW-DF2": {"on_each_member's_sign": {"agree": 5, "disagree": 0}, "on_each_pair's_order": {"agree": 9, "disagree": 0, "too_close_to_tell": 1}, "mean_difference": -0.374, "mean_absolute_difference_as_percent_of_the_mean_size": 19.2, "mean_absolute_difference_in_changes_between_members_as_percent_of_their_mean_size": 43.7}, "BEEF-vdW against rev-vdW-DF2": {"on_each_member's_sign": {"agree": 5, "disagree": 0}, "on_each_pair's_order": {"agree": 9, "disagree": 0, "too_close_to_tell": 1}, "mean_difference": 0.584, "mean_absolute_difference_as_percent_of_the_mean_size": 30.0, "mean_absolute_difference_in_changes_between_members_as_percent_of_their_mean_size": 43.0}}}, {"quantity": "the change of work function, in eV", "methods_and_checks": ["Plane-wave PAW DFT in VASP 6.6.1, at 0 K with no vibrations. rev-vdW-DF2 relaxed the structures, and r²SCAN+rVV10, optB88-vdW and BEEF-vdW are single points on those. These calculations missed our marks against measured monolayers, as their changes of work function are off by 69 to 87%, mostly too negative, and their energies are unchecked. A second, harder search of 55 random layers found a packing over 0.1 eV lower for 3 of them, by up to 0.3 eV (16%). It moved their changes of work function, which depend strongly on the packing, by about 0.14 eV (12%) on average, and by up to 1.6 eV."], "members": [{"member": "R = butyl", "note": "Protons moved as it relaxed. In each cell the molecules have given 1 to the face, where by the equation they give 2. The values are of the relaxed structure.", "rev-vdW-DF2": -1.47, "r²SCAN+rVV10": -1.43, "optB88-vdW": -1.47, "BEEF-vdW": -1.39}, {"member": "R = phenyl", "rev-vdW-DF2": -0.52, "r²SCAN+rVV10": -0.4, "optB88-vdW": -0.51, "BEEF-vdW": -0.39}, {"member": "R = octyl", "note": "Protons moved as it relaxed. In each cell the molecules have given 1 to the face, where by the equation they give 2. The values are of the relaxed structure.", "rev-vdW-DF2": -1.52, "r²SCAN+rVV10": -1.49, "optB88-vdW": -1.52, "BEEF-vdW": -1.45}, {"member": "R = dodecyl", "note": "Protons moved as it relaxed. In each cell the molecules have given 1 to the face, where by the equation they give 2. The values are of the relaxed structure.", "rev-vdW-DF2": -1.47, "r²SCAN+rVV10": -1.43, "optB88-vdW": -1.47, "BEEF-vdW": -1.4}, {"member": "R = octadecyl", "note": "Protons moved as it relaxed. In each cell the molecules have given 1 to the face, where by the equation they give 2. The values are of the relaxed structure.", "rev-vdW-DF2": -1.25, "r²SCAN+rVV10": -1.22, "optB88-vdW": -1.25, "BEEF-vdW": -1.17}], "agreement": {"margin": 0.3, "all methods": {"on_each_member's_sign": {"agree": 5, "disagree": 0}, "on_each_pair's_order": {"agree": 4, "disagree": 0, "too_close_to_tell": 6}}, "r²SCAN+rVV10 against rev-vdW-DF2": {"on_each_member's_sign": {"agree": 5, "disagree": 0}, "on_each_pair's_order": {"agree": 4, "disagree": 0, "too_close_to_tell": 6}, "mean_difference": 0.052, "mean_absolute_difference_as_percent_of_the_mean_size": 4.2, "mean_absolute_difference_in_changes_between_members_as_percent_of_their_mean_size": 8.6}, "optB88-vdW against rev-vdW-DF2": {"on_each_member's_sign": {"agree": 5, "disagree": 0}, "on_each_pair's_order": {"agree": 4, "disagree": 0, "too_close_to_tell": 6}, "mean_difference": 0.002, "mean_absolute_difference_as_percent_of_the_mean_size": 0.2, "mean_absolute_difference_in_changes_between_members_as_percent_of_their_mean_size": 0.9}, "BEEF-vdW against rev-vdW-DF2": {"on_each_member's_sign": {"agree": 5, "disagree": 0}, "on_each_pair's_order": {"agree": 4, "disagree": 0, "too_close_to_tell": 6}, "mean_difference": 0.086, "mean_absolute_difference_as_percent_of_the_mean_size": 6.9, "mean_absolute_difference_in_changes_between_members_as_percent_of_their_mean_size": 5.9}}}]}